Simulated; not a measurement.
{"formula": "Mn13Ga9", "space_group": "C2/m", "property": "Bader charges", "method": {"name": "r²SCAN, with Bader's analysis of the density", "program": "our DFT code", "known_error": "In our tests on over 100 crystals, our DFT code's and VASP's mean charges of an element differed by 0.01 e in the median, and by about 0.3 e at most, in perchlorates, where our DFT code's match a calculation with all the electrons."}, "notes": ["Sites are numbered by element in the order of the structure's list, and are given only where an element's atoms differ by 0.05 e or more.", "A range is over the atoms of one site, which the magnetic order or its distortion makes unlike.", "A Bader charge is not an oxidation state: in a salt it's usually smaller, and in an alloy it also counts how the atoms share the space.", "Our own script averages the atoms' charges, and gives any maximum of the density on a bond between two like atoms of a non-metal or metalloid to those atoms.", "Electrons between the atoms, as in an electride, count as an atom's unless the density has a maximum there.", "The remaining notes are on the crystal's structure and ground state.", "r²SCAN can give a metal moments that are too large, or that the real one lacks, and can choose the wrong order.", "r²SCAN's large moments on Mn made several metals' volumes over 5% too large in our tests."], "caution": "The crystal's structure or ground state is in some doubt; see the notes after the results.", "values": {"mean_charges_e": {"Mn": 0.3, "Ga": -0.43}, "charges_of_unlike_sites_e": {"Mn1": 0.29, "Mn2": 0.31, "Mn3": 0.28, "Mn4": 0.32, "Mn5": 0.28, "Mn6": 0.31, "Ga1": -0.57, "Ga2": -0.32, "Ga3": {"from": -0.54, "to": -0.41}, "Ga4": {"from": -0.47, "to": -0.4}}, "mean_basin_volumes_Å3": {"Mn": 13.1, "Ga": 17.2}}, "structure": {"cell": {"a": 10.565, "b": 8.36, "c": 9.001, "beta": 125.16}, "sites": [["Mn", "2a", 0, 0, 0], ["Mn", "4f", 0.25, 0.25, 0.5], ["Mn", "4h", 0, 0.2756, 0.5], ["Mn", "4i", 0.2586, 0, 0.0202], ["Mn", "4i", 0.4355, 0, 0.6807], ["Mn", "8j", 0.1893, 0.2634, 0.1596], ["Ga", "2b", 0, 0.5, 0], ["Ga", "4i", 0.1526, 0, 0.6186], ["Ga", "4i", 0.2855, 0, 0.3336], ["Ga", "8j", 0.0425, 0.2095, 0.8069]], "relaxed_in": "r²SCAN", "starting_structure": "a guess, made by putting other elements into another crystal's structure, and relaxing or resizing it with learned potentials"}, "ground_state": {"method": "r²SCAN", "program": "our DFT code", "energy_above_hull_meV_per_atom": 35, "magnetic_order": "antiferromagnetic"}, "notes_on_the_results": {"notes": ["The remaining notes are on the crystal's structure and ground state.", "A non-collinear magnetic order, of which none was calculated, is likely to be lower.", "In its magnetic order, a distortion shifts atoms by up to 0.05 Å, which is averaged out in the structure that is given."]}, "run_times": {"this_property": ["Our DFT code, r²SCAN single point with Bader charges (44 atoms, 144 k-points, spin-polarised): 19 min on 16 vCPUs (AMD EPYC)."]}}